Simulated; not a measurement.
{"formula": "FrLuCuS3", "space_group": "Cmcm", "property": "orbital make-up of the electronic states", "method": {"name": "r²SCAN+rVV10, with Löwdin's projections of the states", "program": "our DFT code", "known_error": "In our tests on 61 crystals, our DFT code and VASP agreed within 0.05 eV on a centre and 1 point on a share nine times in ten, but another choice of orbitals often changes a share by 10 to 60% of itself, and typically moves a centre by 0.1 eV, or by 0.3 for an early metal's d and 0.7 for a metal's p."}, "notes": ["Our DFT code projects the states on free atoms' orbitals, made orthogonal by Löwdin's method, and our own script averages over energy, so counts and shares are approximate.", "A shell's centre is the mean energy of the middle 80% of its filled states, over all its element's atoms, and its marks are the means around their 10% and 90% points. Its count includes its share of the bonds, so a formally empty shell has one too.", "Energies are from the Fermi level, and states are counted down to −12 eV, or −17 for Lu 5d and S 3p. A shell may have gaps between its marks, so its centre is a mean and needn't be a level. Weight in a distant band can pull a mark far out, and the centre too.", "Densities of states are of both spins, and are converged to about 5%, except beside narrow peaks and in dips. Those at the Fermi level are averaged over about 0.1 eV, so beside a steep edge they take in its tail.", "The empty d shell of Fr isn't projected on, though those of Ca, Sr and Ba are. So the other atoms' figures take in part of that weight, and can read up to about a fifth higher than they would beside one of those three.", "The rest of the states lies in shells that aren't named, such as most elements' outer s, or in no orbital, as between the atoms. Most metals' empty p shells aren't projected on, so their neighbours' counts and shares take in part of that weight.", "The d shell of Lu is wide enough to take in part of the neighbours' states, so its weight in the filled states and at the Fermi level can be too high.", "r²SCAN puts Lu's filled 4f levels too high, so their centre is too shallow.", "These states are calculated without spin–orbit coupling, which would split Lu 4f.", "The remaining notes are on the crystal's structure and ground state.", "Nearly all the compounds of Fr from which the hull is built are copies of like elements' compounds, so a missing competing phase is likelier than usual.", "r²SCAN+rVV10 can give a metal moments that are too large, or that the real one lacks, and can choose the wrong order."], "caution": "The crystal's structure or ground state is in some doubt; see the notes after the results.", "structure": {"cell": {"a": 3.913, "b": 15.218, "c": 10.375}, "sites": [["Fr", "4c", 0, 0.2643, 0.25], ["Lu", "4a", 0, 0, 0], ["Cu", "4c", 0, 0.5463, 0.25], ["S", "4c", 0, 0.9634, 0.25], ["S", "8f", 0, 0.3864, 0.5541]], "relaxed_in": "r²SCAN+rVV10", "starting_structure": "a guess, made by putting other elements into another crystal's structure, with its cell estimated from like compounds, by learned potentials and a fit to DFT's volumes"}, "values": {"filled_shells": {"Lu 5d": {"electrons_per_atom": 2.0, "centre_eV": null, "lower_mark_eV": null, "upper_mark_eV": -1.1}, "Lu 4f": {"electrons_per_atom": 14.0, "centre_eV": -3.9, "lower_mark_eV": -4.0, "upper_mark_eV": -3.8}, "Cu 3d": {"electrons_per_atom": 9.5, "centre_eV": -2.55, "lower_mark_eV": -3.9, "upper_mark_eV": -0.8}, "S 3p": {"electrons_per_atom": 4.8, "centre_eV": -2.35, "lower_mark_eV": -4.3, "upper_mark_eV": -0.5}}, "states_at_the_fermi_level_per_eV_per_atom": 0.51, "mean_states_per_eV_per_atom_in_ranges_from_the_fermi_level": {"−1.5 to 0 eV": 0.83, "−0.3 to 0 eV": 0.53, "0 to 0.3 eV": 0.37, "0 to 1.5 eV": 0.11}, "shares_at_the_fermi_level_percent": {"S 3p": 62, "Cu 3d": 32, "Lu 5d": 2, "Lu 4f": 1, "the rest": 3}, "states_at_the_fermi_level_per_eV_per_atom_of_its_element": {"Lu 5d": 0.065, "Lu 4f": 0.017, "Cu 3d": 0.98, "S 3p": 0.64}}, "ground_state": {"method": "r²SCAN+rVV10", "program": "our DFT code", "energy_above_hull_meV_per_atom": 16, "magnetic_order": "antiferromagnetic", "kind_of_order_is_decided_in_this_method": false}, "notes_on_the_results": {"notes": ["Part of Lu 5d lies far down, among the s bands, which pull its lower mark down to −12.2 eV, and can pull its centre too, which comes out at −4.12 eV, so neither is given as a value.", "Within 1.5 eV of the Fermi level the density of states, per eV and atom and averaged over about 0.1 eV, is highest (1.04) at −1.10 eV. Within 1.5 eV of the Fermi level it is lowest (0.000) at the upper end of that range.", "The remaining notes are on the crystal's structure and ground state.", "The magnetic order is undecided, since the lowest states are too close to rank with confidence."]}, "run_times": {"this_property": ["Our DFT code, r²SCAN+rVV10 single point with density of states (24 atoms, 108 k-points, 595-point k-mesh for the density of states, spin-polarised): 5.8 min on 16 vCPUs (Intel Xeon)."]}}